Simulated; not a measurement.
{"formula": "SrNiGa3", "space_group": "Cmcm", "property": "plasma frequency and Fermi velocity", "method": {"name": "r²SCAN", "program": "The DFT code and BoltzTraP2 26.3.1", "known_error": "In our tests on 28 metals, its plasma frequencies missed the measured ones by 13% in the median and were mostly too high, most of all in the magnets Fe and FeSn, at 1.7 and 2.6 times the measured."}, "notes": ["BoltzTraP2 interpolated the bands from 1269 irreducible k-points. The sums over the Fermi surface are at 300 K, without spin–orbit coupling. The plasma frequency is Drude's, unscreened. All electrons are taken to have one mean free path λ, which isn't calculated. Correlations that make electrons heavier are left out."], "values": {"plasma_frequency_eV": 3.98, "rms_fermi_velocity_1e5_m_per_s": 6.1, "resistivity_times_mean_free_path_1e-16_ohm_m2": 20.1, "lowest_plasma_frequency_eV": 3.75, "highest_plasma_frequency_eV": 4.23, "resistivity_times_mean_free_path_along_best_axis_1e-16_ohm_m2": 18.5, "resistivity_times_mean_free_path_along_worst_axis_1e-16_ohm_m2": 22.4}, "structure": {"cell": {"a": 6.253, "b": 10.17, "c": 5.953}, "sites": [["Sr", "4c", 0, 0.241, 0.25], ["Ni", "4c", 0, 0.8988, 0.25], ["Ga", "4c", 0, 0.6621, 0.25], ["Ga", "8e", 0.2614, 0, 0]], "relaxed_in": "r²SCAN", "starting_structure": "a guess, made by putting other elements into another crystal's structure, and relaxing or resizing it with learned potentials"}, "ground_state": {"method": "r²SCAN", "program": "dft", "energy_above_hull_meV_per_atom": 57, "magnetic_order": "none"}, "notes_on_the_results": {"notes": ["The plasma frequency is 4.23 eV along c, 3.95 along a and 3.75 along b, with a root mean square of 3.98. On their own k-mesh, these sums have 0.31 states per eV and atom at the Fermi level.", "The resistivity times λ is 18.5 × 10⁻¹⁶ Ω m² along c, 19.8 along a and 22.4 along b, with a harmonic mean of 20.1."]}, "run_times": {"this_property": ["r²SCAN single point with band energies, 7 runs (10 atoms, 240 k-points): from 12 s (bands at 80 k-points) to 41 s (bands at 1,269 k-points) on 16 vCPUs (Intel Xeon), summing to 2.9 min.", "BoltzTraP2, band interpolation and Boltzmann transport, 4 runs (10 atoms, 6 bands): from 6 s (80 irreducible k-points) to 11 s (1,269 irreducible k-points) on 4 vCPUs (AMD EPYC), summing to 30 s.", "Together these used 48 vCPU-minutes."]}}